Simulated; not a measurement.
{"material": "Fm-3m GeTe(100) on I4/mmm CaO₂(001)", "family": "junctions of semiconductors and insulators", "design": {"substrate": "CaO2", "film": "GeTe Fm-3m", "fit": 1}, "method": "One abrupt interface between two stoichiometric slabs in vacuum, at 0 K, with the film strained to the substrate. Indices are on the axes of each space group's standard setting. Each crystal was relaxed beforehand in r²SCAN+rVV10 in VASP. The learned potential PET-MAD ranked its faces and endings, and with D3 chose the arrangement, and but for magnetic metals and some other magnets set the film's thinning and inner displacements and each slab's far face, which DFT holds as they are. r²SCAN+rVV10 in our DFT code (PAW, 480 eV, dipole correction) relaxed up to 6 Å on each side of the interface, and the same atoms of each slab alone, for up to three pairs of endings. The values are those of the pair with the highest work of separation less the cost of its two cuts, which is the potential's less what the bare slabs gain in DFT. Band edges are those of the unstrained bulk crystals in HSE06, plus any spin–orbit shift from r²SCAN in VASP, lined up by the atoms' potentials in each slab's middle, and followed to the interface along any field there.", "check_against_measurements": {"summary": "The valence offsets were compared with published measurements on 103 pairs, whatever face was measured, and the conduction offsets on 40, many of them derived from measured gaps. They were 0.91 and 0.93 eV off (root mean square). Half of the valence offsets were within 0.38 eV, but 19 missed by over 1 eV, and the worst by 3.9 eV. Sorted afterwards, those with a face that is said to be made neutral by a partly filled plane, or with a warning of a field, did no better than predicting no change, and those with a gap of over 6 eV were about 1.2 eV off. The work and the dipole are unchecked. About a fifth of the library was added after this comparison: most of its magnets, ordered alloys and semimetals, every crystal of over 24 atoms, and those with Pr, Nd or a noble gas.", "properties": {"valence offset": {"bar": "missed, with a mean error in a change of 0.92 eV, against a bar of 0.35 and 1.76 for predicting no change", "least_change_taken_as_resolved": "0.95 eV"}, "conduction offset": {"bar": "missed, with a mean error in a change of 0.70 eV, against a bar of 0.35 and 1.42 for predicting no change", "least_change_taken_as_resolved": "0.95 eV"}}}, "known_limit": "Our DFT code often warns that a k-mesh, which is shifted off Γ, lacks the crystal's symmetry. For 107 bulk crystals with that warning, the HSE06 gaps were within 0.1 eV of VASP's. Its effect on the slabs is untested.", "warnings": ["Spin–orbit coupling may close or invert GeTe's gap, which these edges don't allow for, so they may be out by a few tenths of an eV.", "Nothing tests how far the two crystals would react in time, or whether this interface could be grown. Other faces, endings or oxygen contents can give very different values."], "substrate": {"formula": "CaO2", "space_group": "I4/mmm", "lattice_lengths_A": [3.273, 3.273, 6.634], "face": "(001)", "cells_in_the_ending": 1, "outer_planes_before_relaxing": "O, Ca at 0.8 Å, O at 1.5 Å", "on_the_relaxed_bare_face": "each element's outermost atom lies at a depth of 0.0 Å for O and 0.8 Å for Ca", "hse06_gap_eV": 5.11, "r2scan_rvv10_gap_without_spin_orbit_coupling_eV": 3.51, "spin_orbit_coupling_included": false, "bare_ionisation_energy_eV": 6.44, "bare_electron_affinity_eV": 1.33}, "film": {"formula": "GeTe", "space_group": "Fm-3m", "lattice_lengths_A": [5.945, 5.945, 5.945], "face": "(100)", "cells_in_the_ending": 1, "outer_planes_before_relaxing": "GeTe, GeTe at 3.0 Å", "on_the_relaxed_bare_face": "each element's outermost atom lies at a depth of 0.0 Å for Te and 0.2 Å for Ge", "note": "The lattice lengths are the unstrained crystal's, and the bare levels the strained film's.", "hse06_gap_eV": 0.28, "r2scan_rvv10_gap_without_spin_orbit_coupling_eV": 0.12, "spin_orbit_coupling_included": true, "bare_ionisation_energy_eV": 4.3, "bare_electron_affinity_eV": 4.02}, "fit": "5 cells of GeTe(100) on 8 of CaO₂(001), with [031] along [110], in 85.7 Å² and 224 atoms; the film is strained by −1.5% and −1.5% in the plane and +0.2% along its normal", "values": {"valence_offset_eV": 2.49, "conduction_offset_eV": -2.34, "work_of_separation_J_per_m2": 0.38, "shortest_distance_across_A": 3.02, "interface_dipole_eV": 0.35, "alignment": "straddling (type I), with the lower conduction edge in GeTe and the higher valence edge in GeTe"}, "standard_errors": {}, "definitions": {"valence_offset_eV": "The film's valence edge less the substrate's.", "conduction_offset_eV": "The film's conduction edge less the substrate's.", "work_of_separation_J_per_m2": "The energy to part the interface into two relaxed slabs, with the film still strained.", "shortest_distance_across_A": "The shortest distance between an atom of the substrate and one of the film.", "interface_dipole_eV": "How far joining raises the film's levels against the substrate's, from where a common vacuum level puts them."}, "search": ["the learned potential PET-MAD, with D3's dispersion, relaxed 32 placings, and has a work of separation of 0.40 J/m² for this one", "CaO₂ ends, before relaxing and in one cell of its face, in O, Ca at 0.8 Å, O at 1.5 Å", "GeTe ends, before relaxing and in one cell of its face, in GeTe, GeTe at 3.0 Å"], "other_endings": [], "bonding": "shortest distance across 3.02 Å (Te–O, the film's atom first); contacts within 1.17 times their covalent radii and 0.7 Å of both atoms' shortest: Te–Ca 1.2 per nm² at 3.56 Å", "structure": {"cell_A": [[6.546, 6.546, 0.0], [-6.546, 6.546, 0.0], [0.0, 0.0, 56.0]], "symbols": "O Ca O O Ca O O Ca O O Ca O O Ca O O Ca O O Ca O O Ca O O Ca O O Ca O O Ca O O Ca O O Ca O O Ca O O Ca O O Ca O O Ca O O Ca O O Ca O O Ca O O Ca O O Ca O O Ca O O Ca O O Ca O O Ca O O Ca O O Ca O O Ca O O Ca O O Ca O O Ca O O Ca O O Ca O O Ca O O Ca O O Ca O O Ca O O Ca O O Ca O O Ca O O Ca O O Ca O O Ca O O Ca O O Ca O O Ca O O Ca O Ge Te Ge Te Ge Te Ge Te Ge Te Ge Te Ge Te Ge Te Ge Te Ge Te Ge Te Ge Te Ge Te Ge Te Ge Te Ge Te Ge Te Ge Te Ge Te Ge Te Ge Te Ge Te Ge Te Ge Te Ge Te Ge Te Ge Te Ge Te Ge Te Ge Te Ge Te Ge Te Ge Te Ge Te Ge Te Ge Te Ge Te Ge Te Ge Te Ge Te", "substrate_atoms": 144, "positions_from_the_learned_potential_A": [[3.27, 9.81, 7.09], [-1.64, 4.9, 7.91], [3.27, 9.81, 8.6], [-1.65, 4.91, 10.45], [3.26, 9.82, 11.21], [-1.64, 4.91, 11.95], [-3.27, 3.27, 13.76], [-1.64, 4.91, 14.51], [-3.27, 3.27, 15.26], [-1.64, 4.91, 17.08], [-3.27, 3.27, 17.83], [-1.64, 4.91, 18.58], [-3.27, 3.27, 20.39], [-1.63, 4.9, 21.1], [3.27, 9.78, 21.89], [-1.65, 4.91, 23.79], [3.27, 9.81, 24.4], [-1.64, 4.9, 25.3], [-3.28, 6.54, 7.09], [-1.64, 8.18, 7.91], [-3.27, 6.54, 8.6], [-1.65, 8.19, 10.45], [-3.28, 6.55, 11.21], [-1.64, 8.18, 11.95], [-3.27, 6.55, 13.76], [-1.64, 8.18, 14.51], [-3.27, 6.55, 15.26], [-1.64, 8.18, 17.08], [-3.27, 6.55, 17.83], [-1.64, 8.18, 18.58], [-3.27, 6.55, 20.39], [-1.63, 8.16, 21.11], [-3.25, 6.51, 21.89], [-1.63, 8.18, 23.77], [-3.28, 6.55, 24.41], [-1.64, 8.19, 25.29], [-0.0, 13.08, 7.09], [-4.91, 8.18, 7.91], [-0.0, 13.09, 8.6], [1.62, 1.64, 10.45], [6.54, 6.55, 11.21], [1.64, 1.64, 11.95], [0.0, 0.0, 13.76], [-4.91, 8.18, 14.51], [0.0, 0.0, 15.26], [-4.91, 8.18, 17.08], [0.0, 0.0, 17.83], [-4.91, 8.18, 18.58], [0.0, 0.0, 20.39], [-4.91, 8.17, 21.1], [0.01, 13.05, 21.89], [1.61, 1.65, 23.72], [6.54, 6.54, 24.35], [-4.9, 8.16, 25.24], [-0.0, 3.26, 7.09], [1.63, 4.9, 7.91], [-0.0, 3.27, 8.6], [1.62, 4.91, 10.45], [-0.01, 3.27, 11.21], [1.64, 4.91, 11.95], [0.0, 3.27, 13.76], [1.64, 4.91, 14.51], [0.0, 3.27, 15.26], [1.64, 4.91, 17.08], [0.0, 3.27, 17.83], [1.64, 4.91, 18.58], [0.0, 3.27, 20.39], [1.63, 4.89, 21.11], [-0.0, 3.24, 21.89], [1.62, 4.9, 23.77], [-0.01, 3.26, 24.41], [1.65, 4.89, 25.29], [-0.0, 6.54, 7.09], [1.63, 8.18, 7.91], [-0.0, 6.54, 8.6], [1.62, 8.19, 10.45], [-0.01, 6.55, 11.21], [1.64, 8.18, 11.95], [0.0, 6.55, 13.76], [1.64, 8.18, 14.51], [0.0, 6.55, 15.26], [1.64, 8.18, 17.08], [0.0, 6.55, 17.83], [1.64, 8.18, 18.58], [0.0, 6.55, 20.39], [1.63, 8.16, 21.1], [0.01, 6.5, 21.9], [1.64, 8.17, 23.77], [-0.0, 6.54, 24.5], [1.65, 8.18, 25.28], [-0.0, 9.81, 7.09], [1.63, 11.45, 7.91], [-0.0, 9.81, 8.6], [1.62, 11.46, 10.45], [-0.01, 9.82, 11.21], [-4.91, 4.91, 11.95], [0.0, 9.82, 13.76], [-4.91, 4.91, 14.51], [0.0, 9.82, 15.26], [-4.91, 4.91, 17.08], [0.0, 9.82, 17.83], [-4.91, 4.91, 18.58], [0.0, 9.82, 20.39], [1.64, 11.44, 21.11], [0.0, 9.76, 21.89], [-4.9, 4.93, 23.72], [0.01, 9.82, 24.4], [1.64, 11.43, 25.23], [-3.28, 9.81, 7.09], [-1.64, 11.45, 7.91], [-3.27, 9.81, 8.6], [4.9, 4.91, 10.45], [3.26, 3.27, 11.21], [4.91, 4.91, 11.95], [3.27, 3.27, 13.76], [4.91, 4.91, 14.51], [3.27, 3.27, 15.26], [4.91, 4.91, 17.08], [3.27, 3.27, 17.83], [4.91, 4.91, 18.58], [3.27, 3.27, 20.39], [-1.64, 11.44, 21.11], [-3.27, 9.78, 21.89], [-1.62, 11.44, 23.7], [-3.28, 9.81, 24.39], [-1.63, 11.45, 25.22], [3.27, 6.54, 7.09], [4.91, 8.18, 7.91], [3.27, 6.54, 8.6], [4.9, 8.19, 10.45], [3.26, 6.55, 11.21], [-1.64, 1.64, 11.95], [3.27, 6.55, 13.76], [4.91, 8.18, 14.51], [3.27, 6.55, 15.26], [4.91, 8.18, 17.08], [3.27, 6.55, 17.83], [4.91, 8.18, 18.58], [3.27, 6.55, 20.39], [4.91, 8.17, 21.11], [3.27, 6.5, 21.89], [4.89, 8.16, 23.71], [3.27, 6.53, 24.39], [-1.63, 1.63, 25.23], [0.22, 6.54, 48.71], [-1.15, 8.93, 48.91], [-1.11, 9.09, 46.06], [0.17, 6.34, 45.93], [0.19, 6.41, 42.94], [-1.12, 9.03, 42.94], [-1.12, 9.03, 39.96], [0.19, 6.41, 39.96], [0.19, 6.41, 36.98], [-1.12, 9.03, 36.98], [-1.12, 9.03, 34.01], [0.19, 6.41, 34.01], [0.12, 6.43, 30.9], [-1.06, 9.01, 30.99], [-1.27, 9.06, 28.18], [0.24, 6.39, 28.06], [4.15, 5.23, 48.71], [2.78, 7.62, 48.91], [2.82, 7.78, 46.06], [4.1, 5.03, 45.93], [4.11, 5.1, 42.94], [2.81, 7.72, 42.94], [2.81, 7.72, 39.96], [4.11, 5.1, 39.96], [4.11, 5.1, 36.98], [2.81, 7.72, 36.98], [2.81, 7.72, 34.01], [4.11, 5.1, 34.01], [4.04, 5.12, 30.87], [2.87, 7.7, 30.98], [2.65, 7.78, 28.18], [4.17, 5.08, 28.08], [-1.09, 2.62, 48.71], [-2.46, 5.01, 48.91], [-2.42, 5.16, 46.06], [-1.14, 2.41, 45.93], [-1.12, 2.48, 42.94], [-2.43, 5.1, 42.94], [-2.43, 5.1, 39.96], [-1.12, 2.48, 39.96], [-1.12, 2.48, 36.98], [-2.43, 5.1, 36.98], [-2.43, 5.1, 34.01], [-1.12, 2.48, 34.01], [-1.18, 2.5, 30.88], [-2.37, 5.08, 31.0], [-2.56, 5.14, 28.2], [-1.05, 2.47, 28.07], [-3.7, 7.85, 48.71], [1.47, 3.7, 48.91], [1.51, 3.85, 46.06], [-3.76, 7.65, 45.93], [-3.74, 7.72, 42.94], [1.5, 3.79, 42.94], [1.5, 3.79, 39.96], [-3.74, 7.72, 39.96], [-3.74, 7.72, 36.98], [1.5, 3.79, 36.98], [1.5, 3.79, 34.01], [-3.74, 7.72, 34.01], [-3.8, 7.73, 30.89], [1.56, 3.77, 30.99], [1.36, 3.85, 28.19], [-3.68, 7.69, 28.08], [1.53, 10.47, 48.71], [0.16, 12.86, 48.91], [-6.35, 6.47, 46.06], [1.48, 10.26, 45.93], [1.5, 10.34, 42.94], [-6.36, 6.41, 42.94], [-6.36, 6.41, 39.96], [1.5, 10.34, 39.96], [1.5, 10.34, 36.98], [-6.36, 6.41, 36.98], [-6.36, 6.41, 34.01], [1.5, 10.34, 34.01], [1.43, 10.35, 30.87], [-6.3, 6.39, 30.98], [0.04, 13.0, 28.19], [1.56, 10.32, 28.07]], "relaxed_positions_A": [[3.27, 9.81, 7.09], [-1.64, 4.9, 7.91], [3.27, 9.81, 8.6], [-1.65, 4.91, 10.45], [3.26, 9.82, 11.21], [-1.64, 4.91, 11.95], [-3.27, 3.27, 13.76], [-1.64, 4.91, 14.51], [-3.27, 3.27, 15.26], [-1.64, 4.91, 17.08], [-3.27, 3.27, 17.83], [-1.64, 4.91, 18.58], [-3.27, 3.27, 20.39], [-1.63, 4.89, 21.14], [3.28, 9.78, 21.88], [-1.64, 4.91, 23.76], [3.27, 9.81, 24.4], [-1.65, 4.9, 25.27], [-3.28, 6.54, 7.09], [-1.64, 8.18, 7.91], [-3.27, 6.54, 8.6], [-1.65, 8.19, 10.45], [-3.28, 6.55, 11.21], [-1.64, 8.18, 11.95], [-3.27, 6.55, 13.76], [-1.64, 8.18, 14.51], [-3.27, 6.55, 15.26], [-1.64, 8.18, 17.08], [-3.27, 6.55, 17.83], [-1.64, 8.18, 18.58], [-3.27, 6.55, 20.39], [-1.63, 8.16, 21.15], [-3.26, 6.51, 21.89], [-1.63, 8.17, 23.75], [-3.28, 6.55, 24.42], [-1.64, 8.19, 25.25], [-0.0, 13.08, 7.09], [-4.91, 8.18, 7.91], [-0.0, 13.09, 8.6], [1.62, 1.64, 10.45], [6.54, 6.55, 11.21], [1.64, 1.64, 11.95], [0.0, 0.0, 13.76], [-4.91, 8.18, 14.51], [0.0, 0.0, 15.26], [-4.91, 8.18, 17.08], [0.0, 0.0, 17.83], [-4.91, 8.18, 18.58], [0.0, 0.0, 20.39], [-4.91, 8.16, 21.14], [0.01, 13.05, 21.88], [1.6, 1.66, 23.69], [6.54, 6.54, 24.34], [-4.9, 8.16, 25.2], [-0.0, 3.26, 7.09], [1.63, 4.9, 7.91], [-0.0, 3.27, 8.6], [1.62, 4.91, 10.45], [-0.01, 3.27, 11.21], [1.64, 4.91, 11.95], [0.0, 3.27, 13.76], [1.64, 4.91, 14.51], [0.0, 3.27, 15.26], [1.64, 4.91, 17.08], [0.0, 3.27, 17.83], [1.64, 4.91, 18.58], [0.0, 3.27, 20.39], [1.63, 4.89, 21.14], [-0.0, 3.24, 21.89], [1.63, 4.9, 23.74], [-0.01, 3.26, 24.42], [1.64, 4.88, 25.25], [-0.0, 6.54, 7.09], [1.63, 8.18, 7.91], [-0.0, 6.54, 8.6], [1.62, 8.19, 10.45], [-0.01, 6.55, 11.21], [1.64, 8.18, 11.95], [0.0, 6.55, 13.76], [1.64, 8.18, 14.51], [0.0, 6.55, 15.26], [1.64, 8.18, 17.08], [0.0, 6.55, 17.83], [1.64, 8.18, 18.58], [0.0, 6.55, 20.39], [1.64, 8.16, 21.14], [0.0, 6.5, 21.89], [1.63, 8.17, 23.74], [-0.0, 6.54, 24.52], [1.66, 8.17, 25.24], [-0.0, 9.81, 7.09], [1.63, 11.45, 7.91], [-0.0, 9.81, 8.6], [1.62, 11.46, 10.45], [-0.01, 9.82, 11.21], [-4.91, 4.91, 11.95], [0.0, 9.82, 13.76], [-4.91, 4.91, 14.51], [0.0, 9.82, 15.26], [-4.91, 4.91, 17.08], [0.0, 9.82, 17.83], [-4.91, 4.91, 18.58], [0.0, 9.82, 20.39], [1.64, 11.43, 21.15], [0.01, 9.76, 21.88], [-4.89, 4.94, 23.68], [0.01, 9.82, 24.4], [1.63, 11.43, 25.19], [-3.28, 9.81, 7.09], [-1.64, 11.45, 7.91], [-3.27, 9.81, 8.6], [4.9, 4.91, 10.45], [3.26, 3.27, 11.21], [4.91, 4.91, 11.95], [3.27, 3.27, 13.76], [4.91, 4.91, 14.51], [3.27, 3.27, 15.26], [4.91, 4.91, 17.08], [3.27, 3.27, 17.83], [4.91, 4.91, 18.58], [3.27, 3.27, 20.39], [-1.64, 11.43, 21.14], [-3.27, 9.78, 21.88], [-1.61, 11.43, 23.67], [-3.27, 9.81, 24.39], [-1.64, 11.45, 25.18], [3.27, 6.54, 7.09], [4.91, 8.18, 7.91], [3.27, 6.54, 8.6], [4.9, 8.19, 10.45], [3.26, 6.55, 11.21], [-1.64, 1.64, 11.95], [3.27, 6.55, 13.76], [4.91, 8.18, 14.51], [3.27, 6.55, 15.26], [4.91, 8.18, 17.08], [3.27, 6.55, 17.83], [4.91, 8.18, 18.58], [3.27, 6.55, 20.39], [4.91, 8.17, 21.15], [3.27, 6.5, 21.88], [4.88, 8.15, 23.68], [3.27, 6.53, 24.4], [-1.63, 1.63, 25.19], [0.23, 6.55, 48.76], [-1.15, 8.94, 48.96], [-1.11, 9.09, 46.11], [0.17, 6.34, 45.98], [0.19, 6.41, 42.99], [-1.12, 9.03, 42.99], [-1.12, 9.03, 40.01], [0.19, 6.41, 40.01], [0.19, 6.41, 37.03], [-1.12, 9.03, 37.03], [-1.12, 9.03, 34.06], [0.19, 6.41, 34.06], [0.18, 6.41, 30.95], [-1.11, 9.02, 31.04], [-1.15, 9.02, 28.25], [0.19, 6.4, 28.07], [4.16, 5.24, 48.76], [2.78, 7.63, 48.96], [2.82, 7.78, 46.11], [4.1, 5.03, 45.98], [4.12, 5.1, 42.99], [2.81, 7.72, 42.99], [2.81, 7.72, 40.01], [4.12, 5.1, 40.01], [4.12, 5.1, 37.03], [2.81, 7.72, 37.03], [2.81, 7.72, 34.06], [4.12, 5.1, 34.06], [4.11, 5.1, 30.92], [2.81, 7.71, 31.04], [2.78, 7.74, 28.25], [4.11, 5.09, 28.09], [-1.08, 2.62, 48.76], [-2.45, 5.01, 48.96], [-2.41, 5.16, 46.11], [-1.14, 2.41, 45.98], [-1.12, 2.48, 42.99], [-2.43, 5.1, 42.99], [-2.43, 5.1, 40.01], [-1.12, 2.48, 40.01], [-1.12, 2.48, 37.03], [-2.43, 5.1, 37.03], [-2.43, 5.1, 34.06], [-1.12, 2.48, 34.06], [-1.12, 2.49, 30.92], [-2.42, 5.09, 31.05], [-2.43, 5.1, 28.25], [-1.11, 2.47, 28.09], [-3.7, 7.86, 48.76], [1.47, 3.7, 48.96], [1.51, 3.86, 46.11], [-3.75, 7.65, 45.98], [-3.74, 7.72, 42.99], [1.5, 3.79, 42.99], [1.5, 3.79, 40.01], [-3.74, 7.72, 40.01], [-3.74, 7.72, 37.03], [1.5, 3.79, 37.03], [1.5, 3.79, 34.06], [-3.74, 7.72, 34.06], [-3.74, 7.71, 30.92], [1.51, 3.78, 31.04], [1.49, 3.81, 28.25], [-3.74, 7.7, 28.08], [1.54, 10.47, 48.76], [0.16, 12.86, 48.96], [-6.34, 6.47, 46.11], [1.48, 10.27, 45.98], [1.5, 10.34, 42.99], [-6.35, 6.41, 42.99], [-6.35, 6.41, 40.01], [1.5, 10.34, 40.01], [1.5, 10.34, 37.03], [-6.35, 6.41, 37.03], [-6.35, 6.41, 34.06], [1.5, 10.34, 34.06], [1.49, 10.33, 30.91], [-6.35, 6.4, 31.03], [0.18, 12.96, 28.25], [1.5, 10.33, 28.08]], "largest_force_eV_per_A": 0.037}, "run_times": ["structure search with the learned potential PET-MAD and D3 (224 atoms): 357 s on 16 vCPUs (AMD EPYC).", "r²SCAN+rVV10 potentials and edges of a bulk crystal in our DFT code, 2 runs (2 to 3 atoms): 3 to 4 s each on 16 vCPUs (AMD EPYC).", "HSE06 band edges of a bulk crystal in our DFT code, 2 runs (2 to 3 atoms): 5 to 6 s each on 16 vCPUs (AMD EPYC).", "r²SCAN+rVV10 relaxation of a slab in our DFT code, 3 runs (80 to 224 atoms): 105 to 1,299 s each on 16 vCPUs (AMD EPYC, Intel Xeon).", "r²SCAN+rVV10 single point of a slab in our DFT code, 3 runs (80 to 224 atoms): 51 to 308 s each on 16 vCPUs (AMD EPYC, Intel Xeon)."]}